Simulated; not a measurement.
{"material": "P6₃/mmc CuAlO₂(10-10) on Fd-3m Ge(100)", "family": "junctions of semiconductors and insulators", "design": {"substrate": "Ge", "film": "CuAlO2 P6_3/mmc", "fit": 1}, "method": "One abrupt interface between two stoichiometric slabs in vacuum, at 0 K, with the film strained to the substrate. Indices are on the axes of each space group's standard setting. Each crystal was relaxed beforehand in r²SCAN+rVV10 in VASP. The learned potential PET-MAD ranked its faces and endings, and with D3 chose the arrangement, and but for magnetic metals and some other magnets set the film's thinning and inner displacements and each slab's far face, which DFT holds as they are. r²SCAN+rVV10 in our DFT code (PAW, 480 eV, dipole correction) relaxed up to 6 Å on each side of the interface, and the same atoms of each slab alone, for up to three pairs of endings. The values are those of the pair with the highest work of separation less the cost of its two cuts, which is the potential's less what the bare slabs gain in DFT. Band edges are those of the unstrained bulk crystals in HSE06, plus any spin–orbit shift from r²SCAN in VASP, lined up by the atoms' potentials in each slab's middle, and followed to the interface along any field there.", "check_against_measurements": {"summary": "The valence offsets were compared with published measurements on 103 pairs, whatever face was measured, and the conduction offsets on 40, many of them derived from measured gaps. They were 0.91 and 0.93 eV off (root mean square). Half of the valence offsets were within 0.38 eV, but 19 missed by over 1 eV, and the worst by 3.9 eV. Sorted afterwards, those with a face that is said to be made neutral by a partly filled plane, or with a warning of a field, did no better than predicting no change, and those with a gap of over 6 eV were about 1.2 eV off. The work and the dipole are unchecked. About a fifth of the library was added after this comparison: most of its magnets, ordered alloys and semimetals, every crystal of over 24 atoms, and those with Pr, Nd or a noble gas.", "properties": {"valence offset": {"bar": "missed, with a mean error in a change of 0.92 eV, against a bar of 0.35 and 1.76 for predicting no change", "least_change_taken_as_resolved": "0.95 eV"}, "conduction offset": {"bar": "missed, with a mean error in a change of 0.70 eV, against a bar of 0.35 and 1.42 for predicting no change", "least_change_taken_as_resolved": "0.95 eV"}}}, "known_limit": "Our DFT code often warns that a k-mesh, which is shifted off Γ, lacks the crystal's symmetry. For 107 bulk crystals with that warning, the HSE06 gaps were within 0.1 eV of VASP's. Its effect on the slabs is untested.", "warnings": ["Nothing tests how far the two crystals would react in time, or whether this interface could be grown. Other faces, endings or oxygen contents can give very different values."], "substrate": {"formula": "Ge", "space_group": "Fd-3m", "lattice_lengths_A": [5.658, 5.658, 5.658], "face": "(100)", "cells_in_the_ending": 1, "outer_planes_before_relaxing": "Ge, Ge at 1.4 Å, Ge at 2.8 Å", "hse06_gap_eV": 0.67, "r2scan_rvv10_gap_without_spin_orbit_coupling_eV": 0.44, "spin_orbit_coupling_included": true, "bare_ionisation_energy_eV": 4.52, "bare_electron_affinity_eV": 3.85}, "film": {"formula": "CuAlO2", "space_group": "P6_3/mmc", "lattice_lengths_A": [2.834, 2.834, 11.297], "face": "(10-10)", "cells_in_the_ending": 1, "outer_planes_before_relaxing": "CuO₂, Al₂ at 0.8 Å, CuO₂ at 1.6 Å, CuO₂ at 2.5 Å", "on_the_relaxed_bare_face": "each element's outermost atom lies at a depth of 0.0 Å for O, 0.0 Å for Cu and 0.8 Å for Al", "note": "The lattice lengths are the unstrained crystal's, and the bare levels the strained film's.", "hse06_gap_eV": 3.5, "r2scan_rvv10_gap_without_spin_orbit_coupling_eV": 2.26, "spin_orbit_coupling_included": true, "bare_ionisation_energy_eV": 6.18, "bare_electron_affinity_eV": 2.68}, "fit": "2 cells of CuAlO₂(10-10) on 4 of Ge(100), with [1-210] along [001], in 64.0 Å² and 200 atoms; the film is strained by +0.2% and −0.2% in the plane and +0.0% along its normal", "values": {"valence_offset_eV": -1.97, "conduction_offset_eV": 0.87, "work_of_separation_J_per_m2": 0.68, "shortest_distance_across_A": 2.02, "interface_dipole_eV": -0.31, "alignment": "straddling (type I), with the lower conduction edge in Ge and the higher valence edge in Ge"}, "standard_errors": {}, "definitions": {"valence_offset_eV": "The film's valence edge less the substrate's.", "conduction_offset_eV": "The film's conduction edge less the substrate's.", "work_of_separation_J_per_m2": "The energy to part the interface into two relaxed slabs, with the film still strained.", "shortest_distance_across_A": "The shortest distance between an atom of the substrate and one of the film.", "interface_dipole_eV": "How far joining raises the film's levels against the substrate's, from where a common vacuum level puts them."}, "search": ["the learned potential PET-MAD, with D3's dispersion, relaxed 32 placings, and has a work of separation of 0.69 J/m² for this one", "Ge ends, before relaxing and in one cell of its face, in Ge, Ge at 1.4 Å, Ge at 2.8 Å", "CuAlO₂ ends, before relaxing and in one cell of its face, in CuO₂, Al₂ at 0.8 Å, CuO₂ at 1.6 Å, CuO₂ at 2.5 Å", "the far face of Ge, away from the interface, is capped with hydrogen, which the count of atoms includes"], "other_endings": [], "bonding": "shortest distance across 2.02 Å (O–Ge, the film's atom first); contacts within 1.17 times their covalent radii and 0.7 Å of both atoms' shortest: O–Ge 1.6 per nm² at 2.02 Å, Cu–Ge 4.7 per nm² at 2.54–2.68 Å, Al–Ge 1.6 per nm² at 2.81 Å", "structure": {"cell_A": [[4.001, 4.001, 0.0], [-8.002, 8.002, 0.0], [0.0, 0.0, 56.0]], "symbols": "Ge Ge Ge Ge Ge Ge Ge Ge Ge Ge Ge Ge Ge Ge Ge Ge H H Ge Ge Ge Ge Ge Ge Ge Ge Ge Ge Ge Ge Ge Ge Ge Ge H H Ge Ge Ge Ge Ge Ge Ge Ge Ge Ge Ge Ge Ge Ge Ge Ge H H Ge Ge Ge Ge Ge Ge Ge Ge Ge Ge Ge Ge Ge Ge Ge Ge H H Cu O O Al Al Cu O O Cu O O Al Al Cu O O Cu O O Al Al Cu O O Cu O O Al Al Cu O O Cu O O Al Al Cu O O Cu O O Al Al Cu O O Cu O O Al Al Cu O O Cu O O Al Al Cu O O Cu O O Al Al Cu O O Cu O O Al Al Cu O O Cu O O Al Al Cu O O Cu O O Al Al Cu O O Cu O O Al Al Cu O O Cu O O Al Al Cu O O Cu O O Al Al Cu O O Cu O O Al Al Cu O O", "substrate_atoms": 72, "positions_from_the_learned_potential_A": [[-4.0, 6.01, 7.62], [-4.0, 4.01, 8.99], [-2.0, 4.01, 10.4], [-2.0, 6.01, 11.82], [-4.0, 6.0, 13.24], [-4.0, 8.0, 14.65], [-2.0, 8.0, 16.07], [-2.0, 6.0, 17.48], [-4.0, 6.0, 18.9], [-4.0, 4.0, 20.31], [-2.0, 4.0, 21.73], [-2.0, 6.0, 23.14], [-4.01, 5.99, 24.6], [0.02, 7.87, 25.92], [-1.96, 3.8, 27.35], [-2.75, 5.84, 28.43], [-2.81, 6.02, 6.67], [-5.19, 6.01, 6.68], [-4.0, 10.01, 7.62], [-4.0, 8.01, 8.99], [-2.0, 8.01, 10.4], [-6.0, 6.01, 11.82], [-4.0, 10.0, 13.24], [-4.0, 12.0, 14.65], [-6.0, 8.0, 16.07], [-6.0, 6.0, 17.48], [-4.0, 10.0, 18.9], [-4.0, 8.0, 20.31], [-2.0, 8.0, 21.73], [-2.0, 10.0, 23.14], [-4.0, 10.04, 24.54], [-4.05, 8.08, 25.98], [-2.0, 7.95, 27.34], [-5.29, 6.03, 28.44], [-2.81, 10.02, 6.67], [-5.19, 10.01, 6.68], [0.01, 2.01, 7.62], [0.0, 0.01, 8.99], [-6.0, 8.01, 10.4], [2.0, 2.0, 11.82], [-0.0, 2.0, 13.24], [-0.0, 4.0, 14.65], [2.0, 4.0, 16.07], [-6.0, 10.0, 17.48], [0.0, 2.0, 18.9], [0.0, 0.0, 20.31], [-6.0, 8.0, 21.73], [-6.0, 10.0, 23.14], [0.01, 2.0, 24.62], [3.96, 3.96, 26.05], [-6.05, 8.2, 27.47], [1.38, 2.16, 28.99], [1.19, 2.02, 6.67], [-1.19, 2.01, 6.68], [0.01, 6.01, 7.62], [0.0, 4.01, 8.99], [2.0, 4.01, 10.4], [-2.0, 2.0, 11.82], [-0.0, 6.0, 13.24], [-0.0, 8.0, 14.65], [-2.0, 4.0, 16.07], [-2.0, 2.0, 17.48], [0.0, 6.0, 18.9], [-0.0, 4.0, 20.31], [2.0, 4.0, 21.73], [2.0, 6.0, 23.14], [-0.0, 5.95, 24.48], [0.07, 4.07, 26.01], [2.01, 4.11, 27.59], [-1.37, 2.1, 29.07], [1.19, 6.02, 6.67], [-1.19, 6.01, 6.68], [1.05, 3.7, 49.33], [-0.27, 5.01, 49.3], [2.36, 2.38, 49.3], [0.19, 6.55, 48.48], [-4.1, 10.84, 48.49], [-4.96, 5.7, 47.67], [-3.63, 4.37, 47.78], [-6.28, 7.02, 47.78], [2.05, 4.7, 46.8], [0.73, 6.01, 46.8], [3.36, 3.38, 46.8], [-0.97, 5.71, 46.04], [-4.94, 9.68, 46.04], [-1.95, 8.7, 45.24], [-0.64, 7.39, 45.23], [-3.26, 10.0, 45.23], [1.05, 3.7, 44.4], [-0.28, 5.02, 44.4], [2.37, 2.37, 44.39], [0.05, 6.69, 43.58], [-3.95, 10.7, 43.58], [-4.95, 5.7, 42.76], [-3.64, 4.38, 42.76], [-6.27, 7.01, 42.76], [2.05, 4.7, 41.94], [0.73, 6.01, 41.94], [3.37, 3.38, 41.94], [-0.95, 5.69, 41.12], [-4.95, 9.7, 41.13], [-1.95, 8.7, 40.31], [-0.63, 7.38, 40.31], [-3.27, 10.01, 40.31], [1.05, 3.7, 39.49], [-0.27, 5.01, 39.49], [2.37, 2.38, 39.49], [0.05, 6.69, 38.67], [-3.95, 10.7, 38.67], [-4.95, 5.7, 37.85], [-3.64, 4.38, 37.85], [-6.27, 7.01, 37.85], [2.05, 4.7, 37.03], [0.73, 6.01, 37.03], [3.37, 3.38, 37.03], [-0.95, 5.69, 36.22], [-4.95, 9.7, 36.22], [-1.95, 8.69, 35.41], [-0.62, 7.38, 35.38], [-3.28, 10.0, 35.41], [1.05, 3.69, 34.56], [-0.26, 5.01, 34.55], [2.35, 2.38, 34.58], [0.08, 6.7, 33.75], [-3.97, 10.68, 33.77], [-4.92, 5.66, 32.98], [-3.59, 4.37, 32.9], [-6.26, 6.95, 33.04], [2.07, 4.68, 32.09], [0.74, 5.99, 32.07], [-4.62, 11.35, 32.06], [-0.99, 5.83, 31.34], [-4.93, 9.62, 31.25], [-1.9, 8.71, 30.44], [-0.57, 7.36, 30.48], [-3.27, 9.99, 30.53], [-0.95, 1.7, 49.33], [-2.27, 3.01, 49.3], [0.36, 0.38, 49.3], [-1.81, 4.55, 48.48], [-6.1, 8.84, 48.49], [-2.95, 7.7, 47.67], [-1.63, 6.37, 47.78], [-4.28, 9.02, 47.78], [0.05, 2.7, 46.8], [-1.27, 4.01, 46.8], [1.36, 1.38, 46.8], [-2.97, 3.71, 46.04], [-6.94, 7.68, 46.04], [-3.95, 6.7, 45.24], [-2.65, 5.39, 45.23], [-5.26, 8.0, 45.23], [-0.95, 1.7, 44.4], [-2.28, 3.02, 44.4], [0.37, 0.37, 44.39], [-1.95, 4.69, 43.58], [-5.96, 8.69, 43.58], [-2.95, 7.7, 42.76], [-1.64, 6.38, 42.76], [-4.27, 9.01, 42.76], [0.05, 2.7, 41.94], [-1.27, 4.01, 41.94], [1.37, 1.38, 41.94], [-2.95, 3.69, 41.12], [-6.96, 7.69, 41.13], [-3.95, 6.7, 40.31], [-2.64, 5.38, 40.31], [-5.27, 8.01, 40.31], [-0.95, 1.7, 39.49], [-2.27, 3.01, 39.49], [0.36, 0.38, 39.49], [-1.95, 4.69, 38.67], [-5.96, 8.69, 38.67], [-2.95, 7.7, 37.85], [-1.64, 6.38, 37.85], [-4.27, 9.01, 37.85], [0.05, 2.7, 37.03], [-1.27, 4.01, 37.03], [1.37, 1.38, 37.03], [-2.95, 3.69, 36.22], [-6.96, 7.69, 36.22], [-3.95, 6.7, 35.41], [-2.63, 5.37, 35.38], [-5.27, 8.01, 35.41], [-0.94, 1.69, 34.56], [-2.25, 3.01, 34.56], [0.36, 0.36, 34.58], [-1.94, 4.69, 33.74], [-5.96, 8.69, 33.77], [-2.96, 7.71, 32.97], [-1.64, 6.4, 32.96], [-4.28, 9.0, 32.98], [0.05, 2.67, 32.08], [-1.24, 4.05, 32.01], [-6.66, 9.32, 32.11], [-2.92, 3.66, 31.2], [-6.84, 7.53, 31.39], [-3.97, 6.64, 30.66], [-2.51, 5.38, 30.37], [-5.26, 7.94, 30.63]], "relaxed_positions_A": [[-4.0, 6.01, 7.62], [-4.0, 4.01, 8.99], [-2.0, 4.01, 10.4], [-2.0, 6.01, 11.82], [-4.0, 6.0, 13.24], [-4.0, 8.0, 14.65], [-2.0, 8.0, 16.07], [-2.0, 6.0, 17.48], [-4.0, 6.0, 18.9], [-4.0, 4.0, 20.31], [-2.0, 4.0, 21.73], [-2.0, 6.0, 23.14], [-4.01, 5.99, 24.6], [0.03, 7.88, 25.93], [-1.93, 3.75, 27.34], [-2.73, 5.81, 28.39], [-2.81, 6.02, 6.67], [-5.19, 6.01, 6.68], [-4.0, 10.01, 7.62], [-4.0, 8.01, 8.99], [-2.0, 8.01, 10.4], [-6.0, 6.01, 11.82], [-4.0, 10.0, 13.24], [-4.0, 12.0, 14.65], [-6.0, 8.0, 16.07], [-6.0, 6.0, 17.48], [-4.0, 10.0, 18.9], [-4.0, 8.0, 20.31], [-2.0, 8.0, 21.73], [-2.0, 10.0, 23.14], [-4.0, 10.04, 24.53], [-4.06, 8.07, 25.97], [-2.01, 7.95, 27.35], [-5.29, 6.06, 28.37], [-2.81, 10.02, 6.67], [-5.19, 10.01, 6.68], [0.01, 2.01, 7.62], [0.0, 0.01, 8.99], [-6.0, 8.01, 10.4], [2.0, 2.0, 11.82], [0.0, 2.0, 13.24], [0.0, 4.0, 14.65], [2.0, 4.0, 16.07], [-6.0, 10.0, 17.48], [0.0, 2.0, 18.9], [0.0, 0.0, 20.31], [-6.0, 8.0, 21.73], [-6.0, 10.0, 23.14], [0.01, 2.0, 24.62], [3.95, 3.96, 26.05], [-6.06, 8.24, 27.46], [1.39, 2.18, 29.01], [1.19, 2.02, 6.67], [-1.19, 2.01, 6.68], [0.01, 6.01, 7.62], [0.0, 4.01, 8.99], [2.0, 4.01, 10.4], [-2.0, 2.0, 11.82], [0.0, 6.0, 13.24], [0.0, 8.0, 14.65], [-2.0, 4.0, 16.07], [-2.0, 2.0, 17.48], [0.0, 6.0, 18.9], [0.0, 4.0, 20.31], [2.0, 4.0, 21.73], [2.0, 6.0, 23.14], [-0.01, 5.95, 24.48], [0.08, 4.08, 26.0], [2.0, 4.12, 27.57], [-1.33, 2.08, 29.1], [1.19, 6.02, 6.67], [-1.19, 6.01, 6.68], [1.05, 3.7, 49.29], [-0.27, 5.01, 49.26], [2.36, 2.38, 49.26], [0.19, 6.55, 48.44], [-4.1, 10.84, 48.44], [-4.95, 5.7, 47.63], [-3.63, 4.37, 47.73], [-6.28, 7.02, 47.74], [2.05, 4.7, 46.76], [0.73, 6.01, 46.76], [3.36, 3.38, 46.76], [-0.97, 5.71, 46.0], [-4.94, 9.68, 46.0], [-1.95, 8.7, 45.2], [-0.64, 7.39, 45.19], [-3.26, 10.01, 45.19], [1.05, 3.7, 44.36], [-0.28, 5.02, 44.35], [2.37, 2.37, 44.35], [0.05, 6.7, 43.54], [-3.95, 10.7, 43.54], [-4.95, 5.7, 42.72], [-3.63, 4.38, 42.72], [-6.27, 7.01, 42.72], [2.05, 4.7, 41.9], [0.73, 6.01, 41.9], [3.37, 3.38, 41.9], [-0.95, 5.7, 41.08], [-4.95, 9.7, 41.08], [-1.95, 8.7, 40.27], [-0.63, 7.39, 40.26], [-3.27, 10.01, 40.27], [1.05, 3.7, 39.45], [-0.27, 5.01, 39.45], [2.37, 2.38, 39.45], [0.05, 6.7, 38.63], [-3.95, 10.7, 38.63], [-4.95, 5.7, 37.81], [-3.63, 4.38, 37.81], [-6.27, 7.01, 37.81], [2.05, 4.7, 36.99], [0.73, 6.01, 36.99], [3.37, 3.38, 36.99], [-0.95, 5.7, 36.17], [-4.95, 9.7, 36.18], [-1.95, 8.69, 35.37], [-0.62, 7.38, 35.35], [-3.27, 10.0, 35.37], [1.05, 3.69, 34.51], [-0.26, 5.02, 34.52], [2.36, 2.37, 34.54], [0.08, 6.7, 33.71], [-3.97, 10.68, 33.73], [-4.92, 5.66, 32.96], [-3.58, 4.37, 32.86], [-6.25, 6.95, 33.0], [2.08, 4.68, 32.06], [0.75, 5.99, 32.05], [-4.61, 11.35, 32.01], [-0.97, 5.83, 31.31], [-4.93, 9.62, 31.19], [-1.91, 8.7, 30.42], [-0.56, 7.37, 30.44], [-3.25, 9.98, 30.49], [-0.95, 1.7, 49.29], [-2.27, 3.01, 49.26], [0.36, 0.38, 49.26], [-1.81, 4.55, 48.44], [-6.1, 8.84, 48.44], [-2.95, 7.7, 47.63], [-1.63, 6.37, 47.73], [-4.28, 9.02, 47.74], [0.05, 2.7, 46.76], [-1.27, 4.01, 46.76], [1.36, 1.38, 46.76], [-2.97, 3.71, 46.0], [-6.94, 7.68, 46.0], [-3.95, 6.7, 45.2], [-2.64, 5.39, 45.19], [-5.26, 8.0, 45.19], [-0.95, 1.7, 44.36], [-2.28, 3.02, 44.35], [0.37, 0.37, 44.35], [-1.95, 4.7, 43.54], [-5.95, 8.7, 43.54], [-2.95, 7.7, 42.72], [-1.63, 6.39, 42.72], [-4.27, 9.01, 42.72], [0.05, 2.7, 41.9], [-1.27, 4.01, 41.9], [1.37, 1.38, 41.9], [-2.95, 3.7, 41.08], [-6.95, 7.7, 41.08], [-3.95, 6.7, 40.27], [-2.63, 5.38, 40.26], [-5.27, 8.01, 40.27], [-0.95, 1.7, 39.45], [-2.27, 3.01, 39.45], [0.37, 0.38, 39.45], [-1.95, 4.7, 38.63], [-5.95, 8.7, 38.63], [-2.95, 7.7, 37.81], [-1.63, 6.39, 37.81], [-4.27, 9.01, 37.81], [0.05, 2.7, 36.99], [-1.27, 4.01, 36.99], [1.37, 1.38, 36.99], [-2.95, 3.7, 36.17], [-6.95, 7.7, 36.18], [-3.95, 6.7, 35.37], [-2.63, 5.38, 35.35], [-5.27, 8.01, 35.37], [-0.94, 1.69, 34.52], [-2.25, 3.01, 34.52], [0.36, 0.36, 34.54], [-1.93, 4.69, 33.7], [-5.96, 8.69, 33.73], [-2.96, 7.71, 32.94], [-1.63, 6.4, 32.92], [-4.28, 9.01, 32.93], [0.06, 2.67, 32.05], [-1.23, 4.06, 31.99], [-6.66, 9.31, 32.08], [-2.91, 3.67, 31.18], [-6.83, 7.53, 31.35], [-3.93, 6.66, 30.61], [-2.5, 5.39, 30.35], [-5.24, 7.92, 30.61]], "largest_force_eV_per_A": 0.052}, "run_times": ["structure search with the learned potential PET-MAD and D3 (200 atoms): 508 s on 16 vCPUs (AMD EPYC).", "r²SCAN+rVV10 potentials and edges of a bulk crystal in our DFT code, 2 runs (2 to 8 atoms): 3 to 6 s each on 16 vCPUs (AMD EPYC, Intel Xeon).", "HSE06 band edges of a bulk crystal in our DFT code, 2 runs (2 to 8 atoms): 4 to 10 s each on 16 vCPUs (AMD EPYC, Intel Xeon).", "r²SCAN+rVV10 relaxation of a slab in our DFT code, 3 runs (72 to 200 atoms): 110 to 937 s each on 16 vCPUs (AMD EPYC, Intel Xeon).", "r²SCAN+rVV10 single point of a slab in our DFT code, 3 runs (72 to 200 atoms): 30 to 243 s each on 16 vCPUs (AMD EPYC)."]}